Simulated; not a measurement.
{"property": "how strain changes a point defect's energies", "host": "germanium", "formula": "Ge", "defect": "Ga on a site of Ge paired with N on a site of Ge", "symbol": "Ga_Ge–N_Ge", "method": "Plane-wave PAW DFT, in a supercell of 256 sites with one k-point away from Γ, Gaussian smearing of 0.01 eV and no symmetry, at 0 K and without vibrations, dispersion or spin–orbit coupling. Each charge starts from its own lowest site, structure and spin, which a search of many sites, rebonded shapes and random moves had found in r²SCAN and HSE06, without strain and with an older build. HSE06 relaxed the atoms to 0.005 eV/Å without strain, and to 0.01 at each strain of the series. DD-r²SCAN and r²SCAN each moved the atoms again, without strain. Each method has its own lattice and elastic constants, and its cutoff's middle is 510 eV in HSE06, 570 eV in DD-r²SCAN and 570 eV in r²SCAN. DD-r²SCAN is a dielectric-dependent global hybrid on r²SCAN, whose 5.8% of exact exchange is the inverse of r²SCAN's optical permittivity. Each relaxed cell was searched for lower electronic states, with an open shell's net spin held. A strained one starts from the unstrained structure and magnetic order, so another form may come lower under strain. Dipoles come from the stress less the perfect supercell's, averaged over the defect's own symmetry. Charged formation energies have Kumagai and Oba's correction, with r²SCAN's static permittivity and its slope in the strain. Their dipoles take the band edge's own slope, in place of the program's estimated offset.", "known_error": "Against measurements, and as a share of their mean size, HSE06 missed the volumes of 12 dopants in Si, Ge, GaAs and diamond by 20% on average, the pressure shifts of 16 levels in Si, Ge, GaAs and InP by 19%, and the traceless dipoles of 6 defects in Si and diamond by 26%, with every clear sign right. Most of those levels' shifts are largely the band's own. No other host was checked, and so no oxide or nitride.", "definitions": "Strain and stress are positive in tension. The conventional cell's a lies along x and its b in the plane of x and y, and tensors are listed as xx, yy, zz, yz, xz and xy. The elastic dipole is minus the formation energy's slope in the strain, with the atoms' chemical potentials fixed. The relaxation volume is that energy's slope in the pressure, where 1 Å³ is 6.24 meV/GPa. It's the crystal's change of volume at a fixed number of sites. An atom's listed neighbours are only its nearest, and may leave out bonds that are over about a tenth longer. A charged defect's values depend on where its electrons go, and have the Fermi level tied to the valence band's top unless they name the conduction band. Where a strain splits either edge, dipoles and slopes take its mean, while the series takes the highest valence state and the lowest conduction one. Germanium's gap and conduction edge are taken at L, as in the real crystal, though a method can put Γ lower. Under biaxial strain the crystal is a film on the named plane with a free face, and under uniaxial stress a bar along the named direction with free sides, both by linear elasticity. Slopes are for the printed orientation under each equivalent plane or direction. The series takes at each sign the one that lowers the energy most, as if the defect could turn. Each charge is oriented and turned by itself, so the difference of two charges' printed slopes needn't be a level's.", "notes": ["In this host relaxation volumes, and the slopes that follow from them, depend on the supercell's size. In r²SCAN a larger supercell changed 9 of 13 tested states' relaxation volumes in this host by 12 to 36%."], "host_crystal": {"space_group": "Fd-3m", "a_b_c_Å": {"HSE06": [5.686, 5.686, 5.686], "DD-r²SCAN": [5.667, 5.667, 5.667], "r²SCAN": [5.676, 5.676, 5.676]}, "volume_per_atom_Å3": {"HSE06": 22.98, "DD-r²SCAN": 22.75, "r²SCAN": 22.86}, "bulk_modulus_GPa": {"HSE06": 72, "DD-r²SCAN": 74, "r²SCAN": 72}, "elastic_constants_in_HSE06_GPa": {"C11": 128, "C12": 44, "C44": 68}, "band_gap_eV": {"HSE06": 0.74, "DD-r²SCAN": 0.67, "r²SCAN": 0.43}, "gap_under_pressure_meV_per_GPa": {"HSE06": 51.2, "DD-r²SCAN": 48.4, "r²SCAN": 46.5}, "dipole_to_add_per_unit_charge_for_the_conduction_band_in_HSE06_eV": [3.7, 3.7, 3.7, 0.0, 0.0, 0.0]}, "states": [{"charge": 0, "net_spin_μB": 0, "structure_in_HSE06": {"point_group_within_0.04_Å": "3m", "in_words": "One N has 3 Ge at 2.08 Å and 1 Ga at 2.19 Å, and lies on a site of Ge, which in the perfect crystal has 4 neighbours at a mean 2.46 Å. One Ga has 1 N at 2.19 Å and 3 Ge at 2.50 Å, and lies 0.36 Å from a site of Ge, which in the perfect crystal has 4 neighbours at a mean 2.46 Å. The host's other largest moves are Ge by 0.36 Å, Ge by 0.36 Å and Ge by 0.35 Å.", "nearest_atoms_Å": ["N -0.63 0.63 -0.63", "Ga 0.63 -0.63 0.63", "Ge -1.81 1.81 0.62", "Ge -1.81 -0.62 -1.80", "Ge 0.62 1.81 -1.80", "Ge 2.18 -2.18 -0.59", "Ge -0.59 -2.17 2.18", "Ge 2.17 0.59 2.18"]}, "Bader_charges_and_volumes_in_HSE06": "N -1.46 e and 15.7 Å³; Ga +0.67 e and 18.1 Å³", "elastic_dipole_eV": {"HSE06": [-12.0, -12.0, -12.0, -0.1, 0.1, -0.1], "DD-r²SCAN": [-11.8, -11.8, -11.8, -0.1, 0.1, -0.1], "r²SCAN": [-11.5, -11.5, -11.5, 0.0, 0.0, 0.0]}, "relaxation_volume_Å3": {"HSE06": -26.7, "DD-r²SCAN": -25.7, "r²SCAN": -25.7}, "slopes_of_the_formation_energy": {"meV_per_%_of_biaxial_strain": {"(0 0 1), (0 1 0), (1 0 0)": {"HSE06": 157, "DD-r²SCAN": 154, "r²SCAN": 150}}, "meV_per_%_of_strain_under_uniaxial_stress": {"[1 1 0], [1 0 -1], [0 1 1]": {"HSE06": 78, "DD-r²SCAN": 76, "r²SCAN": 74}, "[1 -1 0], [1 0 1], [0 1 -1]": {"HSE06": 75, "DD-r²SCAN": 75, "r²SCAN": 73}}}}, {"charge": -1, "net_spin_μB": 1, "structure_in_HSE06": {"point_group_within_0.04_Å": "3m", "in_words": "One Ga has 1 N at 2.15 Å and 3 Ge at 2.50 Å, and lies 0.39 Å from a site of Ge, which in the perfect crystal has 4 neighbours at a mean 2.46 Å. One N has 3 Ge at 2.09 Å and 1 Ga at 2.15 Å, and lies on a site of Ge, which in the perfect crystal has 4 neighbours at a mean 2.46 Å. The host's other largest moves are Ge by 0.35 Å, Ge by 0.35 Å and Ge by 0.35 Å.", "nearest_atoms_Å": ["Ga -0.62 -0.62 0.62", "N 0.62 0.62 -0.62", "Ge 1.80 -0.64 -1.80", "Ge -0.64 1.80 -1.80", "Ge 1.80 1.80 0.64", "Ge -2.17 -2.17 -0.58", "Ge 0.58 -2.17 2.17", "Ge -2.17 0.58 2.17"]}, "Bader_charges_and_volumes_in_HSE06": "Ga +0.68 e and 17.8 Å³; N -1.42 e and 15.5 Å³", "elastic_dipole_eV": {"HSE06": [-10.1, -10.1, -10.1, 0.8, 0.8, -0.8], "DD-r²SCAN": [-10.0, -10.0, -10.0, 0.9, 0.9, -0.9], "r²SCAN": [-9.7, -9.7, -9.7, 0.8, 0.8, -0.8]}, "relaxation_volume_Å3": {"HSE06": -22.5, "DD-r²SCAN": -21.8, "r²SCAN": -21.8}, "relaxation_volume_with_the_Fermi_level_at_the_conduction_band_Å3": {"HSE06": -30.7, "DD-r²SCAN": -29.6, "r²SCAN": -29.2}, "slopes_of_the_formation_energy": {"meV_per_%_of_biaxial_strain": {"(0 0 1), (0 1 0), (1 0 0)": {"HSE06": 132, "DD-r²SCAN": 131, "r²SCAN": 127}}, "meV_per_%_of_strain_under_uniaxial_stress": {"[1 1 0], [1 0 -1], [0 1 -1]": {"HSE06": 73, "DD-r²SCAN": 73, "r²SCAN": 71}, "[1 -1 0], [0 1 1], [1 0 1]": {"HSE06": 57, "DD-r²SCAN": 55, "r²SCAN": 54}}}}, {"charge": -2, "net_spin_μB": 0, "structure_in_HSE06": {"point_group_within_0.04_Å": "m", "in_words": "One Ga has 1 N at 1.98 Å and 3 Ge at 2.47 to 2.53 Å, and lies 0.45 Å from a site of Ge, which in the perfect crystal has 4 neighbours at a mean 2.46 Å. One N has 2 Ge at 1.90 Å and 1 Ga at 1.98 Å, and lies 0.84 Å from a site of Ge, which in the perfect crystal has 4 neighbours at a mean 2.46 Å. The host's other largest moves are Ge by 0.38 Å and Ge by 0.38 Å.", "nearest_atoms_Å": ["Ga 0.81 0.40 0.40", "N -0.81 -0.40 -0.40", "Ge -1.59 0.44 -1.91", "Ge -1.59 -1.91 0.44", "Ge -0.25 1.98 1.98", "Ge 2.47 -0.85 1.85", "Ge 2.47 1.85 -0.85"]}, "Bader_charges_and_volumes_in_HSE06": "Ga +0.80 e and 16.7 Å³; N -1.55 e and 15.7 Å³", "elastic_dipole_eV": {"HSE06": [-6.4, -8.6, -8.6, 5.8, -6.7, -6.7], "DD-r²SCAN": [-6.5, -8.5, -8.5, 5.9, -6.7, -6.7], "r²SCAN": [-6.3, -8.2, -8.2, 5.7, -6.4, -6.4]}, "relaxation_volume_Å3": {"HSE06": -17.5, "DD-r²SCAN": -17.0, "r²SCAN": -16.8}, "relaxation_volume_with_the_Fermi_level_at_the_conduction_band_Å3": {"HSE06": -33.9, "DD-r²SCAN": -32.5, "r²SCAN": -31.7}, "slopes_of_the_formation_energy": {"meV_per_%_of_biaxial_strain": {"(0 0 1), (0 1 0)": {"HSE06": 90, "DD-r²SCAN": 91, "r²SCAN": 87}, "(1 0 0)": {"HSE06": 127, "DD-r²SCAN": 124, "r²SCAN": 120}}, "meV_per_%_of_strain_under_uniaxial_stress": {"[1 1 0], [1 0 1]": {"HSE06": 112, "DD-r²SCAN": 112, "r²SCAN": 108}, "[1 -1 0], [1 0 -1]": {"HSE06": -24, "DD-r²SCAN": -24, "r²SCAN": -22}, "[0 1 1]": {"HSE06": 3, "DD-r²SCAN": 1, "r²SCAN": 1}, "[0 1 -1]": {"HSE06": 122, "DD-r²SCAN": 121, "r²SCAN": 117}}}}], "levels": [{"transition": "(0/-1)", "above_the_valence_band_eV": {"HSE06": 0.54, "DD-r²SCAN": 0.42, "r²SCAN": 0.26}, "growth_of_its_distance_from_the_valence_band_meV_per_GPa": {"HSE06": 26, "DD-r²SCAN": 24, "r²SCAN": 24}, "growth_of_its_distance_from_the_conduction_band_meV_per_GPa": {"HSE06": 25, "DD-r²SCAN": 24, "r²SCAN": 22}}, {"transition": "(-1/-2)", "notes": ["In r²SCAN it lies outside the gap."], "above_the_valence_band_eV": {"HSE06": 0.69, "DD-r²SCAN": 0.63, "r²SCAN": 0.54}, "growth_of_its_distance_from_the_valence_band_meV_per_GPa": {"HSE06": 31, "DD-r²SCAN": 30, "r²SCAN": 31}, "growth_of_its_distance_from_the_conduction_band_meV_per_GPa": {"HSE06": 20, "DD-r²SCAN": 18, "r²SCAN": 16}}], "agreement_of_the_methods": "Each of the defect's volumes and slopes has 3 methods. Of the 20 that aren't close to zero, they agree on every sign, and their range is a median 4% of the largest size. They agree on the order of the charges' volumes.", "series_in_HSE06": {"hydrostatic_pressure": {"volume_change_%": [-1.5, 0.0, 1.5], "pressure_GPa": [1.12, 0.0, -1.04], "band_gap_eV": [0.796, 0.74, 0.686], "charge_0": {"change_in_formation_energy_meV": [-185, 0, 176], "mean_distance_from_N_to_its_3_nearest_Ge_Å": [2.068, 2.078, 2.087], "mean_distance_from_Ga_to_its_1_nearest_N_Å": [2.171, 2.189, 2.209]}, "charge_-1": {"change_in_formation_energy_meV": [-158, 0, 147], "mean_distance_from_Ga_to_its_1_nearest_N_Å": [2.129, 2.145, 2.162], "mean_distance_from_N_to_its_3_nearest_Ge_Å": [2.078, 2.088, 2.098]}, "charge_-2": {"change_in_formation_energy_meV": [-127, 0, 114], "mean_distance_from_Ga_to_its_1_nearest_N_Å": [1.976, 1.983, 1.99], "mean_distance_from_N_to_its_2_nearest_Ge_Å": [1.89, 1.895, 1.901]}, "(0/-1)_above_the_valence_band_eV": [0.566, 0.539, 0.51], "(-1/-2)_above_the_valence_band_eV": [0.726, 0.694, 0.661]}, "biaxial_strain_on_(0 0 1)_unless_another_is_named": {"strain_%": [-2.0, -1.0, 0.0, 1.0, 2.0], "stress_GPa": [-3.05, -1.47, 0.0, 1.36, 2.62], "volume_change_per_unit_strain": 1.3, "band_gap_eV": [0.714, 0.735, 0.74, 0.598, 0.45], "rise_of_the_valence_top_beyond_its_mean_slope_meV": [102, 49, 0, 90, 178], "what_spin–orbit_coupling_would_add_to_that_rise_meV": [1, 1, 0, -35, -53], "charge_0": {"change_in_formation_energy_meV": [-342, -164, 0, 150, 287], "mean_distance_from_N_to_its_3_nearest_Ge_Å": [2.061, 2.069, 2.078, 2.086, 2.094], "mean_distance_from_Ga_to_its_1_nearest_N_Å": [2.155, 2.17, 2.189, 2.206, 2.224]}, "charge_-1": {"change_in_formation_energy_meV": [-408, -191, 0, 32, 49], "mean_distance_from_Ga_to_its_1_nearest_N_Å": [2.119, 2.131, 2.145, 2.16, 2.174], "mean_distance_from_N_to_its_3_nearest_Ge_Å": [2.069, 2.079, 2.088, 2.096, 2.104]}, "charge_-2": {"plane": ["(1 0 0)", "(1 0 0)", null, "(0 0 1)", "(0 0 1)"], "change_in_formation_energy_meV": [-527, -241, 0, -101, -219], "mean_distance_from_Ga_to_its_1_nearest_N_Å": [1.987, 1.985, 1.983, 1.993, 2.005], "mean_distance_from_N_to_its_2_nearest_Ge_Å": [1.878, 1.887, 1.895, 1.899, 1.903]}, "(0/-1)_above_the_valence_band_eV": [0.472, 0.511, 0.539, 0.421, 0.301], "(-1/-2)_above_the_valence_band_eV": [0.576, 0.644, 0.694, 0.561, 0.426]}, "uniaxial_stress_along_[1 1 0]_unless_another_is_named": {"strain_%": [-1.0, 0.0, 1.0], "stress_GPa": [-1.42, 0.0, 1.35], "volume_change_per_unit_strain": 0.64, "band_gap_eV": [0.639, 0.74, 0.615], "rise_of_the_valence_top_beyond_its_mean_slope_meV": [68, 0, 43], "what_spin–orbit_coupling_would_add_to_that_rise_meV": [-26, 0, -11], "charge_0": {"direction": ["[1 1 0]", null, "[1 -1 0]"], "change_in_formation_energy_meV": [-81, 0, 72], "mean_distance_from_N_to_its_3_nearest_Ge_Å": [2.071, 2.078, 2.079], "mean_distance_from_Ga_to_its_1_nearest_N_Å": [2.19, 2.189, 2.208]}, "charge_-1": {"direction": ["[1 1 0]", null, "[1 -1 0]"], "change_in_formation_energy_meV": [-148, 0, 4], "mean_distance_from_Ga_to_its_1_nearest_N_Å": [2.132, 2.145, 2.145], "mean_distance_from_N_to_its_3_nearest_Ge_Å": [2.086, 2.088, 2.095]}, "charge_-2": {"direction": ["[0 1 -1]", null, "[1 -1 0]"], "change_in_formation_energy_meV": [-263, 0, -117], "mean_distance_from_Ga_to_its_1_nearest_N_Å": [1.982, 1.983, 1.986], "mean_distance_from_N_to_its_2_nearest_Ge_Å": [1.89, 1.895, 1.896]}, "(0/-1)_above_the_valence_band_eV": [0.472, 0.539, 0.471], "(-1/-2)_above_the_valence_band_eV": [0.579, 0.694, 0.572]}}, "run_times": ["HSE06 relaxation and search for lower states of the perfect supercell, in the DFT code (256 atoms): 115 s on one H200.", "HSE06 relaxation and search for lower states, in the DFT code, 3 runs (256 atoms): 128 to 164 s each on one H100.", "HSE06 relaxations and searches for lower states under strain of the perfect supercell, in the DFT code (256 atoms): 223 s on one H100.", "HSE06 relaxations and searches for lower states under strain of the perfect supercell, in the DFT code, 5 runs (256 atoms): 217 to 415 s each on one H200.", "HSE06 relaxations and searches for lower states under strain, in the DFT code, 3 runs (256 atoms): 982 to 1,061 s each on one H100.", "DD-r²SCAN relaxation and search for lower states of the perfect supercell, in the DFT code (256 atoms): 132 s on one H200.", "DD-r²SCAN relaxation and search for lower states, in the DFT code, 3 runs (256 atoms): 152 to 188 s each on one H100.", "r²SCAN relaxation and search for lower states of the perfect supercell, in the DFT code (256 atoms): 295 s on 32 vCPUs (AMD EPYC).", "r²SCAN relaxation and search for lower states, in the DFT code, 3 runs (256 atoms): 691 to 1,475 s each on 32 vCPUs (AMD EPYC 9755, Intel Xeon 6975P-C)."]}